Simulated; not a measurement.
{"property": "segregation of a dopant, solute or vacancy to a planar fault", "host": "Si", "host_structure": "diamond-cubic", "fault": "coherent twin boundary on (1 1 1)", "guest": "N on a site of Si, at a charge of +1", "series": ["Guests on sites of Si at the coherent twin boundary on (1 1 1) in diamond-cubic Si"], "definition": "A segregation energy is that of the cell with the guest at a site, less that with it at the reference, 8.2 Å from the fault's middle. A negative one means that the fault binds the guest. The cell has a uniform background of opposite charge, and no free carriers. The record is for this charge alone, which needn't be the stable one.", "method": "r²SCAN in VASP 6.6.1, with plane waves and PAW, in a fixed periodic cell of 288 sites, in which the faults lie 19 Å apart and the guest 13.3 Å from its images. The learned potential PET-MAD, which knows no charge, relaxed 24 starts, with the guest or its neighbours pushed off each site. r²SCAN relaxed every atom, from each ideal site, shaken and without symmetry. It took the PAW files Si and N, and our own optimiser moved the atoms. Any Bader charges are critic2's, on VASP's grid, and any moments are within the PAW spheres. The plane waves had a cutoff of 500 eV, with Gaussian smearing of 0.01 eV, and energies are taken to zero width. The k-mesh was 2×2×1, shifted off Γ. Each final structure was run with and without spin, unless it had closed shells and a gap of over 0.4 eV, and the lower state kept. HSE06 and PBEsol repeated the main sites as single points on r²SCAN's structures, at 500 and 500 eV. The structures were scaled by 0.999 for PBEsol, which brings the pure host to that functional's own volume. HSE06 began from r²SCAN's spin, at the one k-point (¼, ¼, ¼) and with a coarser grid for the orbitals, and its energies add r²SCAN's change from those to its own mesh and grid. There is no spin–orbit coupling, and no vibration or temperature. Neighbours are listed out to 2.87 Å, or to 1.22 times the nearest one's distance if that is more. The clean fault's and the perfect crystal's values are from smaller cells, with their own meshes and cutoffs. VASP's warning BRMIX is harmless where it comes from starting a charged cell with neutral atoms' densities.", "known_errors": "No segregation energy has been checked against a measurement. Wider or longer cells moved ten guests' energies by 0.003 eV (3%) on average, and at most by 0.019. A search with about three times the starts, and harder shakes, changed one of 32 cases drawn at random by over 0.01 eV: an interstitial H, by 0.08. None of those guests had a lone pair. Any checks and tests that are quoted were made in another program, our DFT code, on like cells. On 33 cases in semiconductors, the two programs' segregation energies differed on average by 0.005 eV (2%) in r²SCAN and 0.004 (2%) in HSE06, and at most by 0.04 of 1.5 eV.", "segregation_energy_on_the_site_nearest_the_fault's_middle_eV": {"r2SCAN": 0.018, "HSE06": 0.008, "PBEsol": -0.004}, "agreement": "A method is within 0.01 of zero, so the sign is unsure. They span 0.022, or 220% of their mean size.", "lowest_site_near_the_fault": {"height_ang": -5.11, "segregation_energy_eV": {"r2SCAN": -0.001, "HSE06": -0.002, "PBEsol": -0.002}}, "sites": [{"height_ang": -1.19, "segregation_energy_eV": {"r2SCAN": 0.018, "HSE06": 0.008, "PBEsol": -0.004}, "r2SCAN": {"without_the_guest": {"stacking": "hexagonal", "neighbours_ang": "3 Si at 2.356, 1 Si at 2.374"}, "neighbours_ang": "3 Si at 2.024, 1 Si at 2.051", "move_off_the_site_ang": 0.02, "bader_charge_e": -2.1, "gap_on_a_mesh_that_misses_the_band_edges_eV": 0.36}}, {"height_ang": -1.97, "segregation_energy_eV": {"r2SCAN": 0.0, "HSE06": -0.005, "PBEsol": -0.006}, "r2SCAN": {"without_the_guest": {"stacking": "cubic", "neighbours_ang": "4 Si at 2.356"}, "neighbours_ang": "3 Si at 2.024, 1 Si at 2.029", "move_off_the_site_ang": 0.01, "bader_charge_e": -2.1, "gap_on_a_mesh_that_misses_the_band_edges_eV": 0.29}}, {"height_ang": -4.33, "segregation_energy_eV": {"r2SCAN": 0.027}, "r2SCAN": {"without_the_guest": {"stacking": "cubic", "neighbours_ang": "4 Si at 2.355"}, "neighbours_ang": "1 Si at 2.019, 3 Si at 2.033", "move_off_the_site_ang": 0.01, "bader_charge_e": -2.1, "gap_on_a_mesh_that_misses_the_band_edges_eV": 0.37}}, {"height_ang": -5.11, "segregation_energy_eV": {"r2SCAN": -0.001, "HSE06": -0.002, "PBEsol": -0.002}, "r2SCAN": {"without_the_guest": {"stacking": "cubic", "neighbours_ang": "4 Si at 2.355"}, "neighbours_ang": "1 Si at 2.025, 3 Si at 2.031", "move_off_the_site_ang": 0.01, "bader_charge_e": -2.1, "gap_on_a_mesh_that_misses_the_band_edges_eV": 0.39}}, {"height_ang": -7.47, "segregation_energy_eV": {"r2SCAN": 0.005}, "r2SCAN": {"without_the_guest": {"stacking": "cubic", "neighbours_ang": "4 Si at 2.355"}, "neighbours_ang": "1 Si at 2.021, 3 Si at 2.032", "move_off_the_site_ang": 0.0, "bader_charge_e": -2.1, "gap_on_a_mesh_that_misses_the_band_edges_eV": 0.39}}, {"height_ang": 8.25, "role": "the reference", "stands_at_eV": 0.0, "r2SCAN": {"without_the_guest": {"stacking": "cubic", "neighbours_ang": "4 Si at 2.355"}, "neighbours_ang": "1 Si at 2.021, 3 Si at 2.032", "move_off_the_site_ang": 0.0, "bader_charge_e": -2.1, "gap_on_a_mesh_that_misses_the_band_edges_eV": 0.4}}], "clean_fault_r2SCAN": {"energy_mJ_per_m2": 19.0, "expansion_along_the_normal_ang": 0.017, "volume_for_each_site_ang3": 20.14}, "perfect_crystal_r2SCAN": {"space_group": "Fd-3m (227)", "unstrained_cell_to_which_the_indices_refer": {"a_ang": 5.44, "b_ang": 5.44, "c_ang": 5.44, "alpha": 90.0, "beta": 90.0, "gamma": 90.0}, "bulk_modulus_at_fixed_shape_and_sites_GPa": 98, "unstrained_gap_on_its_own_denser_mesh_eV": 0.78}, "structures_r2SCAN": {"about": "The atoms are those nearest the guest, in Å from it, with z along the fault's normal.", "cell_ang": [[11.54, -6.663, 0.0], [0.0, 13.325, 0.0], [0.0, 0.0, 37.723]], "at_a_height_of_-1.19_ang": ["N 0.000 0.000 0.000", "Si 1.655 0.956 -0.668", "Si 0.000 -1.911 -0.667", "Si -1.656 0.955 -0.667", "Si -0.001 -0.001 2.051", "Si 0.002 -2.138 -3.053", "Si -1.851 1.071 -3.053", "Si 1.855 1.071 -3.054", "Si 1.845 3.259 0.029", "Si 3.745 -0.031 0.029", "Si -1.900 -3.228 0.029", "Si 1.899 -3.228 0.030", "Si -1.846 3.259 0.030", "Si -3.746 -0.030 0.029", "Si 1.892 1.092 3.065", "Si -0.002 -2.186 3.066", "Si -1.894 1.092 3.066"], "at_the_reference": ["N 0.000 0.000 0.000", "Si -0.001 0.001 2.021", "Si 0.000 -1.915 -0.676", "Si 1.659 0.959 -0.677", "Si -1.660 0.959 -0.677", "Si -1.889 -1.089 3.036", "Si 1.888 -1.089 3.036", "Si 0.000 -2.138 -3.065", "Si 1.853 1.071 -3.065", "Si 0.000 2.181 3.036", "Si -1.853 1.071 -3.066", "Si 3.750 -0.023 0.016", "Si -1.896 -3.235 0.016", "Si 1.896 -3.235 0.017", "Si 1.854 3.261 0.016", "Si -3.751 -0.023 0.016", "Si -1.855 3.261 0.017"]}, "run_times": ["r²SCAN relaxation of the perfect crystal, in VASP (2 atoms): 40 s on 16 vCPUs (AMD EPYC).", "r²SCAN relaxation of a fault, with single points of it and of the perfect crystal, in VASP (24 atoms): 175 s on 32 vCPUs (Intel Xeon).", "a search of a guest's sites and forms on the learned potential PET-MAD (288 atoms): 87 s on 16 vCPUs (Intel Xeon).", "r²SCAN runs of the wide cell without a guest, in VASP, 2 runs (288 atoms): 1,660 to 2,987 s each on 32 vCPUs (AMD EPYC).", "r²SCAN relaxation and single point of a guest at one site, in VASP, 6 runs (288 atoms): 15,128 to 31,581 s each on 32 vCPUs (AMD EPYC).", "HSE06 single points on r²SCAN's structures, in VASP, 4 runs (288 atoms): 5,208 to 7,463 s each on 32 vCPUs (AMD EPYC).", "PBEsol search for the perfect crystal's volume, in VASP (2 atoms): 10 s on 16 vCPUs (Intel Xeon).", "PBEsol single points on r²SCAN's structures, in VASP, 4 runs (288 atoms): 3,981 to 6,440 s each on 32 vCPUs (AMD EPYC)."]}